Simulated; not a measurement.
{"formula": "Fr3PdF7", "space_group": "P4/mbm", "property": "electric field gradients and quadrupole couplings", "method": {"name": "r²SCAN", "program": "dft", "known_error": "In our tests on 74 crystals, 83 quadrupole couplings of various elements lay typically 10% from the measured ones, and within 25% four times in five, though small ones can be far off."}, "notes": ["The gradients are for atoms at rest. Vzz is the tensor's principal value of largest size. A site's number counts its element's sites in the structure's order.", "We haven't compared a gradient at Fr1 and Fr2 with measurement, so the known error doesn't cover it.", "The values leave out spin–orbit coupling.", "The remaining notes are on the crystal's structure and ground state.", "Nearly all the compounds of Fr from which the hull is built are copies of like elements' compounds, so a missing competing phase is likelier than usual.", "In our tests on compounds of Rh, Ir, Pd, Pt or Au with oxygen or a halogen, the gap in r²SCAN was typically 30 to 50% narrower than HSE06's, which may itself be too wide."], "caution": "Some of these results are doubtful; see the notes after them.", "values": {"sites": {"Fr1": {"Vzz_1e21_V_per_m2": -4.09, "asymmetry": 0.0}, "Fr2": {"Vzz_1e21_V_per_m2": 7.23, "asymmetry": 0.9}, "Pd": {"Vzz_1e21_V_per_m2": null}, "F1": {"Vzz_1e21_V_per_m2": 0.48, "asymmetry": 0.0, "Vzz_axis": "along c (towards a neighbouring Fr)"}, "F2": {"Vzz_1e21_V_per_m2": 21.1, "asymmetry": 0.0, "Vzz_axis": "at right angles to c (towards a neighbouring Pd)"}, "F3": {"Vzz_1e21_V_per_m2": 21.3, "asymmetry": 0.03, "Vzz_axis": "towards a neighbouring Pd"}}}, "structure": {"cell": {"a": 8.568, "c": 6.445}, "sites": [["Fr", "2a", 0, 0, 0], ["Fr", "4h", 0.1911, 0.6911, 0.5], ["Pd", "2d", 0, 0.5, 0], ["F", "2b", 0, 0, 0.5], ["F", "4g", 0.1583, 0.6583, 0], ["F", "8k", 0.3888, 0.8888, 0.2121]], "relaxed_in": "r²SCAN", "starting_structure": "a guess, made by putting other elements into another crystal's structure, with its cell estimated from like compounds, by learned potentials and a fit to DFT's volumes"}, "ground_state": {"method": "r²SCAN", "program": "dft", "energy_above_hull_meV_per_atom": 0, "magnetic_order": "none"}, "notes_on_the_results": {"notes": ["In 10²¹ V/m², Vzz comes out as +0.58 (asymmetry 0.92) at Pd. That isn't given as a value, since it's what is left of large parts that cancel, on which our codes have disagreed.", "By Löwdin's projections, F1's p orbital along the axis of Vzz holds 1.95 electrons, and the two across it 1.95 each on average; F2's p orbital along the axis of Vzz holds 1.65 electrons, and the two across it 1.98 each on average; F3's p orbital along the axis of Vzz holds 1.66 electrons, and the two across it 1.98 each on average. These counts move charge from anions to cations, so they compare only between sites with like neighbours, and to about 0.03 electron. In our tests such counts followed large changes of a gradient, but not always those of about 10%.", "Where the asymmetry is near 1, Vzz's sign and axis say little."]}, "run_times": {"this_property": ["r²SCAN single point with electric field gradients (22 atoms, 72 k-points): 38 s on 4 vCPUs (Intel Xeon).", "r²SCAN single point (22 atoms, 72 k-points): 50 s on 4 vCPUs (Intel Xeon).", "Together these used 5.9 vCPU-minutes."]}}